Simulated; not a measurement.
{"material": "Pd2Si", "structure_type": "Fe2P type", "space_group": "P-62m (189)", "method": "Plane-wave PAW DFT, on a perfect, fully ordered crystal. r²SCAN, PBEsol and RPBE each relaxed it at 0 K within its space group, and searched its primitive cell for a lower electronic or magnetic state. Each keeps its own lattice. The main method is r²SCAN, whose lattice and moments any further method takes, with no such search. Spin–orbit coupling is left out unless it's named. The values are thermal means at 295 K over the interpolated bands' Fermi surface, of both spins. ρλ is the resistivity times the mean free path if every state has the same path, and at equal specularity and reflection a lower one usually means that walls and grain boundaries cost less. Its mean is that of the mean conductivity. The ballistic conductance is per area of the named plane. Sheets are counted in the double-zone scheme where the space group sticks bands together. These values have no lab check of their own.", "conventional_cell_by_method": {"r²SCAN": {"a_A": 6.4716, "c_A": 3.501}, "PBEsol": {"a_A": 6.4622, "c_A": 3.4525}, "RPBE": {"a_A": 6.5682, "c_A": 3.5479}}, "primitive_cell_in_r²SCAN": {"vectors_A": [[6.4716, 0.0, 0.0], [-3.2358, 5.6046, 0.0], [0.0, 0.0, 3.501]], "fractional_sites": [["Si", 0.3333, 0.6667, 0.0], ["Si", 0.6667, 0.3333, 0.0], ["Si", 0.0, 0.0, 0.5], ["Pd", 0.7353, 0.0, 0.0], ["Pd", 0.0, 0.7353, 0.0], ["Pd", 0.2647, 0.2647, 0.0], ["Pd", 0.3936, 0.0, 0.5], ["Pd", 0.0, 0.3936, 0.5], ["Pd", 0.6064, 0.6064, 0.5]]}, "doubts": ["Some of these results are doubtful; see the notes after them."], "by_method": {"r²SCAN": {"rho_lambda_1e-16_ohm_m2": {"along a": 21.9, "along c": 14.3, "mean": 18.6}, "ballistic_conductance_1e15_S_m2": {"(0001)": 0.483, "(10-10)": 0.359, "(11-20)": 0.368, "(10-11)": 0.445, "mean over all planes": 0.403}, "area_of_both_spins_per_A2": 16.4, "mean_speed_1e5_m_s": 7.75, "states_per_eV_and_atom": 0.192}, "PBEsol": {"rho_lambda_1e-16_ohm_m2": {"along a": 22.7, "along c": 14.3, "mean": 18.9}, "ballistic_conductance_1e15_S_m2": {"(0001)": 0.48, "(10-10)": 0.349, "(11-20)": 0.358, "(10-11)": 0.442, "mean over all planes": 0.396}, "area_of_both_spins_per_A2": 16.1, "mean_speed_1e5_m_s": 7.29, "states_per_eV_and_atom": 0.197}, "RPBE": {"rho_lambda_1e-16_ohm_m2": {"along a": 22.1, "along c": 14.3, "mean": 18.7}, "ballistic_conductance_1e15_S_m2": {"(0001)": 0.484, "(10-10)": 0.358, "(11-20)": 0.366, "(10-11)": 0.445, "mean over all planes": 0.402}, "area_of_both_spins_per_A2": 16.4, "mean_speed_1e5_m_s": 7.31, "states_per_eV_and_atom": 0.213}, "r²SCAN with spin–orbit coupling": {"rho_lambda_1e-16_ohm_m2": {"along a": 22.2, "along c": 14.4, "mean": 18.8}, "ballistic_conductance_1e15_S_m2": {"(0001)": 0.48, "(10-10)": 0.356, "(11-20)": 0.364, "(10-11)": 0.442, "mean over all planes": 0.399}, "area_of_both_spins_per_A2": 16.3, "mean_speed_1e5_m_s": 7.66, "states_per_eV_and_atom": 0.193}, "LAK": {"rho_lambda_1e-16_ohm_m2": {"along a": 21.3, "along c": 14.4, "mean": 18.3}, "ballistic_conductance_1e15_S_m2": {"(0001)": 0.486, "(10-10)": 0.368, "(11-20)": 0.377, "(10-11)": 0.448, "mean over all planes": 0.409}, "area_of_both_spins_per_A2": 16.7, "mean_speed_1e5_m_s": 7.89, "states_per_eV_and_atom": 0.192}, "TASK": {"rho_lambda_1e-16_ohm_m2": {"along a": 21.6, "along c": 14.4, "mean": 18.5}, "ballistic_conductance_1e15_S_m2": {"(0001)": 0.482, "(10-10)": 0.363, "(11-20)": 0.372, "(10-11)": 0.445, "mean over all planes": 0.405}, "area_of_both_spins_per_A2": 16.5, "mean_speed_1e5_m_s": 8.34, "states_per_eV_and_atom": 0.179}, "HSE06": {"rho_lambda_1e-16_ohm_m2": {"along a": 22.9, "along c": 14.2, "mean": 19.0}, "ballistic_conductance_1e15_S_m2": {"(0001)": 0.481, "(10-10)": 0.347, "(11-20)": 0.355, "(10-11)": 0.442, "mean over all planes": 0.395}, "area_of_both_spins_per_A2": 16.1, "mean_speed_1e5_m_s": 9.11, "states_per_eV_and_atom": 0.16}}, "mean_rho_lambda": {"range_across_methods_as_percent_of_their_mean": 3.5, "over_copper's_in_the_same_functional": {"r²SCAN": 2.83, "PBEsol": 2.91, "RPBE": 2.7, "r²SCAN with spin–orbit coupling": 2.85, "LAK": 2.78, "TASK": 2.82, "HSE06": 2.88}}, "sheets_in_r²SCAN_at_0_K_with_at_least_1_percent_of_the_area": [{"copies": 1, "form": "closed, around electrons", "percent_of_the_area": 26.0, "mean_speed_1e5_m_s": 8.67}, {"copies": 2, "form": "open", "percent_of_the_area": 47.0, "mean_speed_1e5_m_s": 6.94}, {"copies": 2, "form": "closed, around electrons", "percent_of_the_area": 13.0, "mean_speed_1e5_m_s": 9.42}, {"copies": 6, "form": "closed, around holes", "percent_of_the_area": 15.0, "mean_speed_1e5_m_s": 7.29}], "percent_of_the_projected_states_within_0.1_eV_of_the_Fermi_level_in_r²SCAN": {"Si s": 7, "Si p": 39, "Pd s": 4, "Pd p": 7, "Pd d": 43}, "notes_on_the_results": {"doubts": ["In r²SCAN, RPBE and r²SCAN with spin–orbit coupling the program warned that its phonons hadn't converged with their meshes."]}, "run_times": ["r²SCAN relaxation of the crystal, with a search for lower electronic states, in the DFT code (9 atoms): 99 s on 16 vCPUs (AMD EPYC).", "PBEsol relaxation of the crystal, with a search for lower electronic states, in the DFT code (9 atoms): 49 s on 32 vCPUs (AMD EPYC).", "RPBE relaxation of the crystal, with a search for lower electronic states, in the DFT code (9 atoms): 68 s on 32 vCPUs (AMD EPYC).", "r²SCAN Fermi surface, in the DFT code (9 atoms): 35 s on 16 vCPUs (AMD EPYC).", "PBEsol Fermi surface, in the DFT code (9 atoms): 22 s on 16 vCPUs (AMD EPYC).", "RPBE Fermi surface, in the DFT code (9 atoms): 19 s on 16 vCPUs (AMD EPYC).", "r²SCAN with spin–orbit coupling Fermi surface, in the DFT code (9 atoms): 83 s on 16 vCPUs (AMD EPYC).", "LAK Fermi surface, in the DFT code (9 atoms): 25 s on 16 vCPUs (AMD EPYC).", "TASK Fermi surface, in the DFT code (9 atoms): 31 s on 16 vCPUs (AMD EPYC).", "HSE06 Fermi surface, in the DFT code (9 atoms): 105 s on 16 vCPUs (Intel Xeon)."]}